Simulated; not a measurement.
{"material": "R3m InSe(0001) on I4₁/amd TaBO₄(110)", "family": "junctions of semiconductors and insulators", "design": {"substrate": "TaBO4", "film": "InSe R3m", "fit": 1}, "method": "One abrupt interface between two stoichiometric slabs in vacuum, at 0 K, with the film strained to the substrate. Indices are on the axes of each space group's standard setting. Each crystal was relaxed beforehand in r²SCAN+rVV10 in VASP. The learned potential PET-MAD ranked its faces and endings, and with D3 chose the arrangement, and but for magnetic metals and some other magnets set the film's thinning and inner displacements and each slab's far face, which DFT holds as they are. r²SCAN+rVV10 in our DFT code (PAW, 480 eV, dipole correction) relaxed up to 6 Å on each side of the interface, and the same atoms of each slab alone, for up to three pairs of endings. The values are those of the pair with the highest work of separation less the cost of its two cuts, which is the potential's less what the bare slabs gain in DFT. Band edges are those of the unstrained bulk crystals in HSE06, plus any spin–orbit shift from r²SCAN in VASP, lined up by the atoms' potentials in each slab's middle, and followed to the interface along any field there.", "check_against_measurements": {"summary": "The valence offsets were compared with published measurements on 103 pairs, whatever face was measured, and the conduction offsets on 40, many of them derived from measured gaps. They were 0.91 and 0.93 eV off (root mean square). Half of the valence offsets were within 0.38 eV, but 19 missed by over 1 eV, and the worst by 3.9 eV. Sorted afterwards, those with a face that is said to be made neutral by a partly filled plane, or with a warning of a field, did no better than predicting no change, and those with a gap of over 6 eV were about 1.2 eV off. The work and the dipole are unchecked. About a fifth of the library was added after this comparison: most of its magnets, ordered alloys and semimetals, every crystal of over 24 atoms, and those with Pr, Nd or a noble gas.", "properties": {"valence offset": {"bar": "missed, with a mean error in a change of 0.92 eV, against a bar of 0.35 and 1.76 for predicting no change", "least_change_taken_as_resolved": "0.95 eV"}, "conduction offset": {"bar": "missed, with a mean error in a change of 0.70 eV, against a bar of 0.35 and 1.42 for predicting no change", "least_change_taken_as_resolved": "0.95 eV"}}}, "known_limit": "Our DFT code often warns that a k-mesh, which is shifted off Γ, lacks the crystal's symmetry. For 107 bulk crystals with that warning, the HSE06 gaps were within 0.1 eV of VASP's. Its effect on the slabs is untested.", "warnings": ["Nothing tests how far the two crystals would react in time, or whether this interface could be grown. Other faces, endings or oxygen contents can give very different values."], "substrate": {"formula": "TaBO4", "space_group": "I4_1/amd", "lattice_lengths_A": [6.203, 6.203, 5.486], "face": "(110)", "cells_in_the_ending": 1, "outer_planes_before_relaxing": "O₂, TaB at 0.8 Å, O₂ at 1.6 Å, O₂ at 2.2 Å", "on_the_relaxed_bare_face": "each element's outermost atom lies at a depth of 0.0 Å for O, 0.7 Å for B and 1.3 Å for Ta", "hse06_gap_eV": 5.29, "r2scan_rvv10_gap_without_spin_orbit_coupling_eV": 4.11, "spin_orbit_coupling_included": true, "bare_ionisation_energy_eV": 9.35, "bare_electron_affinity_eV": 4.06}, "film": {"formula": "InSe", "space_group": "R3m", "lattice_lengths_A": [4.022, 4.022, 25.297], "face": "(0001)", "cells_in_the_ending": 1, "outer_planes_before_relaxing": "Se, In at 1.3 Å", "on_the_relaxed_bare_face": "each element's outermost atom lies at a depth of 0.0 Å for Se and 1.3 Å for In", "note": "The lattice lengths are the unstrained crystal's, and the bare levels the strained film's.", "hse06_gap_eV": 1.12, "r2scan_rvv10_gap_without_spin_orbit_coupling_eV": 0.8, "spin_orbit_coupling_included": true, "bare_ionisation_energy_eV": 5.66, "bare_electron_affinity_eV": 4.54}, "fit": "7 cells of InSe(0001) on 4 of TaBO₄(110), with [5-4-10] along [1-1-1], in 96.3 Å² and 276 atoms; the film is strained by +3.1% and −4.8% in the plane and +0.6% along its normal", "values": {"valence_offset_eV": 3.81, "conduction_offset_eV": -0.36, "work_of_separation_J_per_m2": 0.21, "shortest_distance_across_A": 3.2, "interface_dipole_eV": 0.12, "alignment": "straddling (type I), with the lower conduction edge in InSe and the higher valence edge in InSe"}, "standard_errors": {}, "definitions": {"valence_offset_eV": "The film's valence edge less the substrate's.", "conduction_offset_eV": "The film's conduction edge less the substrate's.", "work_of_separation_J_per_m2": "The energy to part the interface into two relaxed slabs, with the film still strained.", "shortest_distance_across_A": "The shortest distance between an atom of the substrate and one of the film.", "interface_dipole_eV": "How far joining raises the film's levels against the substrate's, from where a common vacuum level puts them."}, "search": ["the learned potential PET-MAD, with D3's dispersion, relaxed 32 placings, and has a work of separation of 0.21 J/m² for this one", "TaBO₄ ends, before relaxing and in one cell of its face, in O₂, TaB at 0.8 Å, O₂ at 1.6 Å, O₂ at 2.2 Å", "InSe ends, before relaxing and in one cell of its face, in Se, In at 1.3 Å"], "other_endings": [], "bonding": "shortest distance across 3.20 Å (Se–O, the film's atom first); contacts within 1.17 times their covalent radii and 0.7 Å of both atoms' shortest: none", "structure": {"cell_A": [[10.347, 0.0, 0.0], [-4.529, 9.303, 0.0], [0.0, 0.0, 56.0]], "symbols": "O O Ta B O O O O Ta B O O O O Ta B O O O O Ta B O O O O Ta B O O O O Ta B O O O O Ta B O O O O Ta B O O O O Ta B O O O O Ta B O O O O Ta B O O O O Ta B O O O O Ta B O O O O Ta B O O O O Ta B O O O O Ta B O O O O Ta B O O O O Ta B O O O O Ta B O O O O Ta B O O O O Ta B O O O O Ta B O O O O Ta B O O O O Ta B O O O O Ta B O O O O Ta B O O O O Ta B O O O O Ta B O O O O Ta B O O O O Ta B O O O O Ta B O O O O Ta B O O Se In In Se Se In In Se Se In In Se Se In In Se Se In In Se Se In In Se Se In In Se Se In In Se Se In In Se Se In In Se Se In In Se Se In In Se Se In In Se Se In In Se Se In In Se Se In In Se Se In In Se Se In In Se Se In In Se Se In In Se Se In In Se", "substrate_atoms": 192, "positions_from_the_learned_potential_A": [[3.9, 1.04, 6.77], [-0.97, 3.6, 6.76], [2.59, 0.0, 7.75], [-1.13, 2.32, 7.5], [2.8, 2.05, 8.38], [0.1, 2.61, 8.4], [1.19, 0.38, 9.1], [1.72, 4.28, 9.1], [1.46, 2.33, 9.85], [10.35, 0.0, 9.89], [-0.15, 1.22, 10.66], [3.06, 3.43, 10.65], [0.47, 3.43, 11.27], [2.44, 1.23, 11.26], [9.21, 2.33, 12.05], [2.59, -0.0, 12.05], [-0.85, 4.25, 12.84], [3.76, 0.4, 12.84], [2.63, 2.72, 13.46], [0.28, 1.93, 13.46], [0.0, 0.0, 14.24], [1.45, 2.33, 14.24], [1.3, 3.56, 15.03], [1.61, 1.09, 15.03], [4.2, 1.09, 15.65], [-1.29, 3.56, 15.65], [2.59, -0.0, 16.44], [9.21, 2.33, 16.44], [2.87, 1.93, 17.22], [0.04, 2.72, 17.22], [1.18, 0.4, 17.85], [1.73, 4.25, 17.85], [1.45, 2.33, 18.63], [0.0, 0.0, 18.63], [-0.15, 1.22, 19.42], [3.06, 3.43, 19.43], [0.47, 3.43, 20.03], [2.44, 1.22, 20.04], [9.21, 2.33, 20.82], [-1.94, 9.3, 20.8], [-0.87, 4.28, 21.59], [3.78, 0.37, 21.6], [2.69, 2.61, 22.31], [0.22, 2.04, 22.28], [0.0, 0.0, 22.92], [1.44, 2.33, 23.17], [1.58, 3.62, 23.9], [1.28, 1.06, 23.92], [1.63, 5.69, 6.77], [-3.23, 8.25, 6.76], [0.32, 4.65, 7.75], [-3.4, 6.98, 7.5], [0.54, 6.7, 8.38], [-2.17, 7.26, 8.4], [-1.08, 5.03, 9.1], [-0.55, 8.93, 9.1], [-0.81, 6.98, 9.85], [8.08, 4.65, 9.89], [-2.41, 5.88, 10.66], [0.8, 8.08, 10.65], [-1.79, 8.08, 11.27], [0.17, 5.88, 11.26], [-3.4, 6.98, 12.05], [0.32, 4.65, 12.05], [-3.12, 8.9, 12.84], [1.5, 5.05, 12.84], [0.37, 7.38, 13.46], [-1.98, 6.58, 13.46], [-2.26, 4.65, 14.24], [-0.81, 6.98, 14.24], [-0.97, 8.21, 15.03], [-0.65, 5.75, 15.03], [1.93, 5.75, 15.65], [-3.55, 8.21, 15.65], [0.32, 4.65, 16.44], [-3.4, 6.98, 16.44], [0.6, 6.58, 17.22], [-2.22, 7.38, 17.22], [-1.09, 5.05, 17.85], [-0.53, 8.9, 17.85], [-0.81, 6.98, 18.63], [-2.26, 4.65, 18.63], [-2.42, 5.87, 19.43], [0.8, 8.08, 19.42], [-1.79, 8.08, 20.04], [0.17, 5.88, 20.03], [6.95, 6.97, 20.83], [0.32, 4.65, 20.79], [-3.13, 8.93, 21.59], [1.51, 5.03, 21.59], [0.43, 7.26, 22.3], [-2.04, 6.7, 22.31], [-2.26, 4.65, 22.93], [-0.81, 6.97, 23.19], [-0.64, 8.26, 23.94], [-0.97, 5.69, 23.93], [9.07, 1.04, 6.77], [4.21, 3.6, 6.76], [7.76, 0.0, 7.75], [4.04, 2.32, 7.5], [7.97, 2.05, 8.38], [5.27, 2.61, 8.4], [6.36, 0.38, 9.1], [6.89, 4.28, 9.1], [6.63, 2.33, 9.85], [5.17, 0.0, 9.89], [5.03, 1.22, 10.66], [8.24, 3.43, 10.65], [5.65, 3.43, 11.27], [7.61, 1.23, 11.26], [4.04, 2.33, 12.05], [7.76, -0.0, 12.05], [4.32, 4.25, 12.84], [8.94, 0.4, 12.84], [7.8, 2.72, 13.46], [5.45, 1.93, 13.46], [5.17, -0.0, 14.24], [6.63, 2.33, 14.24], [6.47, 3.56, 15.03], [6.78, 1.09, 15.03], [9.37, 1.09, 15.65], [3.88, 3.56, 15.65], [7.76, -0.0, 16.44], [4.04, 2.33, 16.44], [8.04, 1.93, 17.22], [5.22, 2.72, 17.22], [6.35, 0.4, 17.85], [6.91, 4.25, 17.85], [6.63, 2.33, 18.63], [5.17, -0.0, 18.63], [5.02, 1.22, 19.43], [8.23, 3.43, 19.42], [5.65, 3.43, 20.04], [7.61, 1.22, 20.03], [4.04, 2.32, 20.83], [3.23, 9.3, 20.79], [4.31, 4.28, 21.6], [8.95, 0.37, 21.59], [7.86, 2.61, 22.29], [5.39, 2.04, 22.32], [0.65, 9.3, 22.93], [6.64, 2.31, 23.18], [6.8, 3.59, 23.94], [6.51, 1.03, 23.91], [6.8, 5.69, 6.77], [1.94, 8.25, 6.76], [5.5, 4.65, 7.75], [1.78, 6.98, 7.5], [5.71, 6.7, 8.38], [3.01, 7.26, 8.4], [4.1, 5.03, 9.1], [4.63, 8.93, 9.1], [4.36, 6.98, 9.85], [2.91, 4.65, 9.89], [2.76, 5.88, 10.66], [5.97, 8.08, 10.65], [3.38, 8.08, 11.27], [5.35, 5.88, 11.26], [1.78, 6.98, 12.05], [5.5, 4.65, 12.05], [2.06, 8.9, 12.84], [6.67, 5.05, 12.84], [5.54, 7.38, 13.46], [3.19, 6.58, 13.46], [2.91, 4.65, 14.24], [4.36, 6.98, 14.24], [4.21, 8.21, 15.03], [4.52, 5.75, 15.03], [7.11, 5.75, 15.65], [1.62, 8.21, 15.65], [5.5, 4.65, 16.44], [1.78, 6.98, 16.44], [5.78, 6.58, 17.22], [2.95, 7.38, 17.22], [4.08, 5.05, 17.85], [4.64, 8.9, 17.85], [4.36, 6.98, 18.63], [2.91, 4.65, 18.63], [2.76, 5.88, 19.42], [5.97, 8.08, 19.43], [3.38, 8.08, 20.03], [5.35, 5.87, 20.04], [1.78, 6.98, 20.82], [5.5, 4.65, 20.8], [2.04, 8.93, 21.58], [6.69, 5.02, 21.6], [5.6, 7.25, 22.31], [3.13, 6.7, 22.3], [2.9, 4.66, 22.92], [4.36, 6.98, 23.19], [4.53, 8.27, 23.92], [4.19, 5.71, 23.95], [-1.88, 4.81, 49.24], [0.37, 4.39, 47.95], [0.38, 4.4, 45.16], [-0.86, 8.8, 43.87], [0.33, 4.37, 40.75], [-0.2, 6.61, 39.47], [-0.21, 6.61, 36.68], [0.31, 4.37, 35.39], [-0.26, 6.59, 32.27], [2.0, 6.17, 30.99], [0.97, 2.18, 28.16], [-0.23, 6.6, 26.94], [5.7, 7.46, 49.24], [-2.4, 7.05, 47.95], [-2.4, 7.06, 45.16], [0.9, 2.16, 43.87], [-2.44, 7.03, 40.75], [-2.97, 9.27, 39.47], [-2.98, 9.27, 36.68], [-2.46, 7.03, 35.39], [-3.03, 9.25, 32.27], [-0.78, 8.83, 30.98], [-1.78, 4.85, 28.17], [-3.03, 9.22, 26.94], [4.68, 3.48, 49.24], [6.93, 3.06, 47.95], [6.94, 3.07, 45.16], [5.7, 7.47, 43.87], [6.89, 3.04, 40.75], [6.36, 5.28, 39.47], [6.35, 5.29, 36.68], [6.87, 3.04, 35.39], [6.3, 5.26, 32.27], [-1.79, 4.84, 30.97], [7.54, 0.87, 28.16], [6.31, 5.28, 26.91], [7.45, 0.82, 49.24], [9.7, 0.41, 47.95], [9.71, 0.41, 45.16], [-1.87, 4.82, 43.87], [9.66, 0.39, 40.75], [-1.21, 2.63, 39.47], [-1.23, 2.63, 36.68], [9.64, 0.39, 35.39], [9.08, 2.6, 32.27], [0.98, 2.18, 30.97], [5.78, 7.5, 28.2], [-1.27, 2.62, 26.88], [1.91, 6.14, 49.24], [4.16, 5.72, 47.95], [4.16, 5.73, 45.16], [7.46, 0.83, 43.87], [4.12, 5.7, 40.75], [3.59, 7.94, 39.47], [3.58, 7.94, 36.68], [4.1, 5.7, 35.39], [3.53, 7.92, 32.27], [5.78, 7.5, 30.98], [4.79, 3.54, 28.2], [3.53, 7.91, 26.94], [0.89, 2.15, 49.24], [3.14, 1.73, 47.95], [3.15, 1.74, 45.16], [1.91, 6.14, 43.87], [3.1, 1.72, 40.75], [2.58, 3.96, 39.47], [2.56, 3.96, 36.68], [3.08, 1.71, 35.39], [2.52, 3.93, 32.27], [4.77, 3.51, 30.98], [-0.78, 8.83, 28.2], [2.54, 3.95, 26.95], [-0.86, 8.79, 49.24], [1.39, 8.38, 47.95], [1.39, 8.39, 45.16], [4.68, 3.49, 43.87], [1.34, 8.36, 40.75], [5.35, 1.3, 39.47], [5.33, 1.3, 36.68], [1.33, 8.36, 35.39], [5.29, 1.27, 32.27], [7.54, 0.86, 30.97], [2.0, 6.18, 28.22], [5.27, 1.29, 26.93]], "relaxed_positions_A": [[3.9, 1.04, 6.77], [-0.97, 3.6, 6.76], [2.59, 0.0, 7.75], [-1.13, 2.32, 7.5], [2.8, 2.05, 8.38], [0.1, 2.61, 8.4], [1.19, 0.38, 9.1], [1.72, 4.28, 9.1], [1.46, 2.33, 9.85], [10.35, 0.0, 9.89], [-0.15, 1.22, 10.66], [3.06, 3.43, 10.65], [0.47, 3.43, 11.27], [2.44, 1.23, 11.26], [9.21, 2.33, 12.05], [2.59, 0.0, 12.05], [-0.85, 4.25, 12.84], [3.76, 0.4, 12.84], [2.63, 2.72, 13.46], [0.28, 1.93, 13.46], [0.0, 0.0, 14.24], [1.45, 2.33, 14.24], [1.3, 3.56, 15.03], [1.61, 1.09, 15.03], [4.2, 1.09, 15.65], [-1.29, 3.56, 15.65], [2.59, 0.0, 16.44], [9.21, 2.33, 16.44], [2.87, 1.93, 17.22], [0.04, 2.72, 17.22], [1.18, 0.4, 17.85], [1.73, 4.25, 17.85], [1.45, 2.33, 18.63], [0.0, 0.0, 18.63], [-0.15, 1.23, 19.42], [3.06, 3.42, 19.42], [0.47, 3.43, 20.03], [2.43, 1.23, 20.04], [9.21, 2.33, 20.83], [-1.94, 9.3, 20.8], [-0.87, 4.27, 21.59], [3.78, 0.38, 21.59], [2.7, 2.62, 22.3], [0.22, 2.03, 22.28], [0.0, 0.0, 22.93], [1.44, 2.34, 23.17], [1.56, 3.63, 23.88], [1.31, 1.06, 23.9], [1.63, 5.69, 6.77], [-3.23, 8.25, 6.76], [0.32, 4.65, 7.75], [-3.4, 6.98, 7.5], [0.54, 6.7, 8.38], [-2.17, 7.26, 8.4], [-1.08, 5.03, 9.1], [-0.55, 8.93, 9.1], [-0.81, 6.98, 9.85], [8.08, 4.65, 9.89], [-2.41, 5.88, 10.66], [0.8, 8.08, 10.65], [-1.79, 8.08, 11.27], [0.17, 5.88, 11.26], [-3.4, 6.98, 12.05], [0.32, 4.65, 12.05], [-3.12, 8.9, 12.84], [1.5, 5.05, 12.84], [0.37, 7.38, 13.46], [-1.98, 6.58, 13.46], [-2.26, 4.65, 14.24], [-0.81, 6.98, 14.24], [-0.97, 8.21, 15.03], [-0.65, 5.75, 15.03], [1.93, 5.75, 15.65], [-3.55, 8.21, 15.65], [0.32, 4.65, 16.44], [-3.4, 6.98, 16.44], [0.6, 6.58, 17.22], [-2.22, 7.38, 17.22], [-1.09, 5.05, 17.85], [-0.53, 8.9, 17.85], [-0.81, 6.98, 18.63], [-2.26, 4.65, 18.63], [-2.42, 5.88, 19.42], [0.8, 8.07, 19.42], [-1.79, 8.08, 20.04], [0.17, 5.88, 20.03], [6.95, 6.98, 20.84], [0.32, 4.65, 20.8], [-3.13, 8.92, 21.59], [1.52, 5.04, 21.58], [0.43, 7.27, 22.3], [-2.05, 6.69, 22.3], [-2.26, 4.65, 22.94], [-0.81, 6.98, 23.19], [-0.67, 8.26, 23.92], [-0.95, 5.68, 23.91], [9.07, 1.04, 6.77], [4.21, 3.6, 6.76], [7.76, 0.0, 7.75], [4.04, 2.32, 7.5], [7.97, 2.05, 8.38], [5.27, 2.61, 8.4], [6.36, 0.38, 9.1], [6.89, 4.28, 9.1], [6.63, 2.33, 9.85], [5.17, 0.0, 9.89], [5.03, 1.22, 10.66], [8.24, 3.43, 10.65], [5.65, 3.43, 11.27], [7.61, 1.23, 11.26], [4.04, 2.33, 12.05], [7.76, 0.0, 12.05], [4.32, 4.25, 12.84], [8.94, 0.4, 12.84], [7.8, 2.72, 13.46], [5.45, 1.93, 13.46], [5.17, 0.0, 14.24], [6.63, 2.33, 14.24], [6.47, 3.56, 15.03], [6.78, 1.09, 15.03], [9.37, 1.09, 15.65], [3.88, 3.56, 15.65], [7.76, 0.0, 16.44], [4.04, 2.33, 16.44], [8.04, 1.93, 17.22], [5.22, 2.72, 17.22], [6.35, 0.4, 17.85], [6.91, 4.25, 17.85], [6.63, 2.33, 18.63], [5.17, 0.0, 18.63], [5.02, 1.23, 19.42], [8.23, 3.42, 19.42], [5.65, 3.42, 20.04], [7.61, 1.23, 20.03], [4.04, 2.33, 20.84], [3.23, 9.3, 20.8], [4.31, 4.27, 21.59], [8.95, 0.38, 21.59], [7.87, 2.62, 22.29], [5.39, 2.03, 22.31], [0.65, 9.3, 22.94], [6.64, 2.32, 23.18], [6.77, 3.59, 23.92], [6.52, 1.02, 23.89], [6.8, 5.69, 6.77], [1.94, 8.25, 6.76], [5.5, 4.65, 7.75], [1.78, 6.98, 7.5], [5.71, 6.7, 8.38], [3.01, 7.26, 8.4], [4.1, 5.03, 9.1], [4.63, 8.93, 9.1], [4.36, 6.98, 9.85], [2.91, 4.65, 9.89], [2.76, 5.88, 10.66], [5.97, 8.08, 10.65], [3.38, 8.08, 11.27], [5.35, 5.88, 11.26], [1.78, 6.98, 12.05], [5.5, 4.65, 12.05], [2.06, 8.9, 12.84], [6.67, 5.05, 12.84], [5.54, 7.38, 13.46], [3.19, 6.58, 13.46], [2.91, 4.65, 14.24], [4.36, 6.98, 14.24], [4.21, 8.21, 15.03], [4.52, 5.75, 15.03], [7.11, 5.75, 15.65], [1.62, 8.21, 15.65], [5.5, 4.65, 16.44], [1.78, 6.98, 16.44], [5.78, 6.58, 17.22], [2.95, 7.38, 17.22], [4.08, 5.05, 17.85], [4.64, 8.9, 17.85], [4.36, 6.98, 18.63], [2.91, 4.65, 18.63], [2.76, 5.88, 19.42], [5.97, 8.07, 19.42], [3.39, 8.08, 20.03], [5.34, 5.88, 20.04], [1.78, 6.98, 20.83], [5.5, 4.65, 20.81], [2.04, 8.92, 21.58], [6.69, 5.03, 21.59], [5.6, 7.27, 22.3], [3.13, 6.69, 22.3], [2.9, 4.66, 22.94], [4.36, 6.98, 23.19], [4.51, 8.27, 23.91], [4.21, 5.7, 23.92], [-1.88, 4.81, 49.24], [0.37, 4.39, 47.95], [0.38, 4.4, 45.16], [-0.86, 8.8, 43.87], [0.33, 4.37, 40.75], [-0.2, 6.62, 39.46], [-0.21, 6.62, 36.67], [0.31, 4.37, 35.39], [-0.25, 6.59, 32.26], [2.0, 6.17, 31.0], [0.98, 2.18, 28.17], [-0.22, 6.6, 26.93], [5.7, 7.47, 49.24], [-2.4, 7.05, 47.95], [-2.39, 7.06, 45.16], [0.9, 2.16, 43.87], [-2.44, 7.03, 40.75], [-2.97, 9.27, 39.46], [-2.98, 9.27, 36.67], [-2.46, 7.03, 35.39], [-3.03, 9.25, 32.26], [-0.78, 8.83, 30.99], [-1.78, 4.84, 28.18], [-3.03, 9.22, 26.93], [4.68, 3.48, 49.24], [6.93, 3.06, 47.95], [6.94, 3.07, 45.16], [5.7, 7.48, 43.87], [6.89, 3.05, 40.75], [6.36, 5.29, 39.46], [6.35, 5.29, 36.67], [6.87, 3.04, 35.39], [6.31, 5.26, 32.26], [-1.79, 4.84, 30.97], [7.54, 0.87, 28.17], [6.32, 5.28, 26.89], [7.46, 0.82, 49.24], [9.7, 0.41, 47.95], [9.71, 0.41, 45.16], [-1.87, 4.82, 43.87], [9.66, 0.39, 40.75], [-1.21, 2.63, 39.46], [-1.22, 2.63, 36.67], [9.65, 0.39, 35.39], [9.08, 2.6, 32.26], [0.98, 2.19, 30.97], [5.77, 7.49, 28.21], [-1.27, 2.6, 26.86], [1.91, 6.14, 49.24], [4.16, 5.72, 47.95], [4.16, 5.73, 45.16], [7.46, 0.83, 43.87], [4.12, 5.7, 40.75], [3.59, 7.94, 39.46], [3.58, 7.94, 36.67], [4.1, 5.7, 35.39], [3.53, 7.92, 32.26], [5.78, 7.5, 30.99], [4.79, 3.54, 28.2], [3.52, 7.91, 26.93], [0.9, 2.15, 49.24], [3.14, 1.74, 47.95], [3.15, 1.74, 45.16], [1.91, 6.15, 43.87], [3.1, 1.72, 40.75], [2.58, 3.96, 39.46], [2.56, 3.96, 36.67], [3.09, 1.72, 35.39], [2.52, 3.93, 32.26], [4.77, 3.52, 30.98], [-0.78, 8.82, 28.21], [2.54, 3.95, 26.94], [-0.86, 8.8, 49.24], [1.39, 8.38, 47.95], [1.39, 8.39, 45.16], [4.69, 3.49, 43.87], [1.35, 8.36, 40.75], [5.35, 1.3, 39.46], [5.34, 1.3, 36.67], [1.33, 8.36, 35.39], [5.29, 1.27, 32.26], [7.54, 0.86, 30.97], [2.0, 6.18, 28.24], [5.26, 1.28, 26.92]], "largest_force_eV_per_A": 0.043}, "run_times": ["structure search with the learned potential PET-MAD and D3 (276 atoms): 574 s on 16 vCPUs (AMD EPYC).", "r²SCAN+rVV10 potentials and edges of a bulk crystal in our DFT code, 2 runs (4 to 12 atoms): 7 to 8 s each on 16 vCPUs (AMD EPYC, Intel Xeon).", "HSE06 band edges of a bulk crystal in our DFT code, 2 runs (4 to 12 atoms): 8 to 13 s each on 16 vCPUs (AMD EPYC).", "r²SCAN+rVV10 relaxation of a slab in our DFT code, 3 runs (84 to 276 atoms): 101 to 1,224 s each on 16 vCPUs (Intel Xeon).", "r²SCAN+rVV10 single point of a slab in our DFT code, 3 runs (84 to 276 atoms): 67 to 585 s each on 16 vCPUs (Intel Xeon)."]}